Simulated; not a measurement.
{"material": "Fm-3m HfO₂(110) on Pm-3m Ca₃BiN(110)", "family": "junctions of semiconductors and insulators", "design": {"substrate": "Ca3BiN", "film": "HfO2 Fm-3m", "fit": 1}, "method": "One abrupt interface between two stoichiometric slabs in vacuum, at 0 K, with the film strained to the substrate. Indices are on the axes of each space group's standard setting. Each crystal was relaxed beforehand in r²SCAN+rVV10 in VASP. The learned potential PET-MAD ranked its faces and endings, and with D3 chose the arrangement, and but for magnetic metals and some other magnets set the film's thinning and inner displacements and each slab's far face, which DFT holds as they are. r²SCAN+rVV10 in our DFT code (PAW, 480 eV, dipole correction) relaxed up to 6 Å on each side of the interface, and the same atoms of each slab alone, for up to three pairs of endings. The values are those of the pair with the highest work of separation less the cost of its two cuts, which is the potential's less what the bare slabs gain in DFT. Band edges are those of the unstrained bulk crystals in HSE06, plus any spin–orbit shift, lined up by the atoms' potentials in each slab's middle, and followed to the interface along any field there. The spin–orbit shifts of Ca₃BiN are HSE06's own, on that build. They're how far the whole zone's edges move, against the mean potential, when the coupling is turned on. The spin–orbit shifts of HfO₂ are from r²SCAN in VASP.", "check_against_measurements": {"summary": "The valence offsets were compared with published measurements on 103 pairs, whatever face was measured, and the conduction offsets on 40, many of them derived from measured gaps. They were 0.91 and 0.93 eV off (root mean square). Half of the valence offsets were within 0.38 eV, but 19 missed by over 1 eV, and the worst by 3.9 eV. Sorted afterwards, those with a face that is said to be made neutral by a partly filled plane, or with a warning of a field, did no better than predicting no change, and those with a gap of over 6 eV were about 1.2 eV off. The work and the dipole are unchecked. About a fifth of the library was added after this comparison: most of its magnets, ordered alloys and semimetals, every crystal of over 24 atoms, and those with Pr, Nd or a noble gas.", "properties": {"valence offset": {"bar": "missed, with a mean error in a change of 0.92 eV, against a bar of 0.35 and 1.76 for predicting no change", "least_change_taken_as_resolved": "0.95 eV"}, "conduction offset": {"bar": "missed, with a mean error in a change of 0.70 eV, against a bar of 0.35 and 1.42 for predicting no change", "least_change_taken_as_resolved": "0.95 eV"}}}, "known_limit": "Our DFT code often warns that a k-mesh, which is shifted off Γ, lacks the crystal's symmetry. For 107 bulk crystals with that warning, the HSE06 gaps were within 0.1 eV of VASP's. Its effect on the slabs is untested.", "warnings": ["Nothing tests how far the two crystals would react in time, or whether this interface could be grown. Other faces, endings or oxygen contents can give very different values."], "caution": "Some of these results are doubtful; see the notes after them.", "substrate": {"formula": "Ca3BiN", "space_group": "Pm-3m", "lattice_lengths_A": [4.877, 4.877, 4.877], "face": "(110)", "cells_in_the_ending": 1, "outer_planes_before_relaxing": "Ca, CaBiN at 1.7 Å (the cut goes through a plane of Ca₂, and leaves it partly filled, with Ca)", "on_the_relaxed_bare_face": "each element's outermost atom lies at a depth of 0.0 Å for Ca, 1.3 Å for Bi and 1.4 Å for N", "hse06_gap_eV": 0.6, "r2scan_rvv10_gap_without_spin_orbit_coupling_eV": 0.7, "spin_orbit_coupling_included": true, "bare_ionisation_energy_eV": 1.73, "bare_electron_affinity_eV": 1.13}, "film": {"formula": "HfO2", "space_group": "Fm-3m", "lattice_lengths_A": [5.038, 5.038, 5.038], "face": "(110)", "cells_in_the_ending": 1, "outer_planes_before_relaxing": "HfO₂, HfO₂ at 1.8 Å", "on_the_relaxed_bare_face": "each element's outermost atom lies at a depth of 0.0 Å for O and 0.8 Å for Hf", "note": "The lattice lengths are the unstrained crystal's, and the bare levels the strained film's.", "hse06_gap_eV": 5.43, "r2scan_rvv10_gap_without_spin_orbit_coupling_eV": 4.29, "spin_orbit_coupling_included": true, "bare_ionisation_energy_eV": 7.38, "bare_electron_affinity_eV": 1.95}, "fit": "2 cells of HfO₂(110) on 1 of Ca₃BiN(110), with [001] along [001], in 33.6 Å² and 101 atoms; the film is strained by −3.2% and −3.2% in the plane and +3.1% along its normal", "values": {"valence_offset_eV": -5.22, "conduction_offset_eV": -0.39, "work_of_separation_J_per_m2": 1.18, "shortest_distance_across_A": 2.25, "interface_dipole_eV": 0.43, "alignment": "staggered (type II), with the lower conduction edge in HfO₂ and the higher valence edge in Ca₃BiN"}, "standard_errors": {"valence_offset_eV": 0.2, "conduction_offset_eV": 0.2, "interface_dipole_eV": 0.2}, "definitions": {"valence_offset_eV": "The film's valence edge less the substrate's.", "conduction_offset_eV": "The film's conduction edge less the substrate's.", "work_of_separation_J_per_m2": "The energy to part the interface into two relaxed slabs, with the film still strained.", "shortest_distance_across_A": "The shortest distance between an atom of the substrate and one of the film.", "interface_dipole_eV": "How far joining raises the film's levels against the substrate's, from where a common vacuum level puts them.", "standard_errors": "Rough allowances for tied endings, a field in a slab, charge in r²SCAN's bands or a semimetal's gap on the k-mesh. They aren't statistical, and leave out the method's own error."}, "search": ["the learned potential PET-MAD, with D3's dispersion, relaxed 32 placings, and has a work of separation of 1.55 J/m² for this one", "Ca₃BiN ends, before relaxing and in one cell of its face, in Ca, CaBiN at 1.7 Å (the cut goes through a plane of Ca₂, and leaves it partly filled, with Ca)", "HfO₂ ends, before relaxing and in one cell of its face, in HfO₂, HfO₂ at 1.8 Å"], "other_endings": [], "bonding": "shortest distance across 2.25 Å (O–Ca, the film's atom first); contacts within 1.17 times their covalent radii and 0.7 Å of both atoms' shortest: O–Ca 8.9 per nm² at 2.25–2.40 Å, Hf–Bi 3.0 per nm² at 3.09 Å", "structure": {"cell_A": [[4.877, 0.0, 0.0], [0.0, 6.897, 0.0], [0.0, 0.0, 57.6]], "symbols": "Ca Ca Bi N Ca Ca Ca Bi N Ca Ca Ca Bi N Ca Ca Ca Bi N Ca Ca Ca Bi N Ca Ca Ca Bi N Ca Ca Ca Bi N Ca Hf O O Hf O O Hf O O Hf O O Hf O O Hf O O Hf O O Hf O O Hf O O Hf O O Hf O O Hf O O Hf O O Hf O O Hf O O Hf O O Hf O O Hf O O Hf O O Hf O O Hf O O Hf O O", "substrate_atoms": 35, "positions_from_the_learned_potential_A": [[2.44, 5.34, 6.81], [0.0, 3.28, 8.13], [4.87, 6.81, 8.17], [2.43, 3.6, 8.17], [2.44, 1.62, 9.7], [2.44, 5.09, 10.01], [0.0, 0.01, 11.59], [4.87, 3.4, 11.6], [2.44, 0.01, 11.61], [2.44, 5.17, 13.3], [2.44, 1.72, 13.3], [0.0, 3.45, 15.02], [0.0, 0.0, 15.02], [2.44, 3.45, 15.02], [2.44, 1.72, 16.74], [2.44, 5.17, 16.74], [0.0, 0.0, 18.47], [0.0, 3.45, 18.47], [2.44, 0.0, 18.47], [2.44, 5.17, 20.19], [2.44, 1.72, 20.19], [0.0, 3.45, 21.92], [0.0, 0.0, 21.92], [2.44, 3.45, 21.92], [2.44, 1.72, 23.64], [2.44, 5.17, 23.64], [4.87, 0.01, 25.4], [0.0, 3.41, 25.27], [2.43, 6.89, 25.31], [2.45, 5.06, 26.96], [2.43, 1.58, 27.26], [0.01, 3.25, 28.8], [4.8, 6.82, 28.94], [2.48, 3.47, 28.54], [2.31, 4.92, 30.23], [4.58, 3.27, 50.52], [0.92, 1.54, 50.77], [3.38, 1.54, 50.79], [2.14, 1.54, 49.05], [3.37, 3.27, 48.89], [0.9, 6.72, 48.89], [4.6, 6.72, 46.99], [0.98, 1.55, 47.06], [3.37, 1.54, 47.06], [2.16, 1.54, 45.22], [3.4, 6.72, 45.22], [0.91, 3.27, 45.22], [4.59, 6.72, 43.39], [0.96, 1.54, 43.39], [3.35, 1.54, 43.39], [2.16, 1.54, 41.55], [3.4, 6.72, 41.55], [0.91, 6.72, 41.55], [4.59, 6.72, 39.71], [0.96, 1.54, 39.71], [3.35, 1.54, 39.71], [2.16, 1.54, 37.88], [3.4, 6.72, 37.88], [0.91, 6.72, 37.88], [4.54, 6.74, 36.15], [0.94, 1.47, 35.76], [3.37, 1.55, 36.17], [2.05, 1.5, 33.95], [3.45, 6.85, 34.23], [0.99, 6.37, 33.62], [4.43, 6.83, 32.26], [0.82, 1.54, 32.35], [3.24, 1.55, 32.17], [4.58, 6.72, 50.52], [0.92, 4.99, 50.77], [3.38, 4.99, 50.79], [2.14, 4.99, 49.05], [3.37, 6.72, 48.89], [0.9, 3.27, 48.89], [4.6, 3.27, 46.99], [0.98, 4.99, 47.06], [3.37, 4.99, 47.06], [2.16, 4.99, 45.22], [3.4, 3.27, 45.22], [0.91, 6.72, 45.22], [4.59, 3.27, 43.39], [0.96, 4.99, 43.39], [3.35, 4.99, 43.39], [2.16, 4.99, 41.55], [3.4, 3.27, 41.55], [0.91, 3.27, 41.55], [4.59, 3.27, 39.71], [0.96, 4.99, 39.71], [3.35, 4.99, 39.71], [2.16, 4.99, 37.88], [3.4, 3.27, 37.88], [0.91, 3.27, 37.88], [4.58, 3.22, 36.07], [1.0, 5.05, 36.01], [3.41, 4.98, 36.02], [2.28, 4.98, 34.29], [3.34, 3.13, 34.27], [0.9, 3.46, 34.0], [4.49, 3.18, 32.43], [0.36, 4.05, 30.9], [3.28, 5.01, 32.41]], "relaxed_positions_A": [[2.44, 5.34, 6.81], [0.0, 3.28, 8.13], [4.87, 6.81, 8.17], [2.43, 3.6, 8.17], [2.44, 1.62, 9.7], [2.44, 5.09, 10.01], [0.0, 0.01, 11.59], [4.87, 3.4, 11.6], [2.44, 0.01, 11.61], [2.44, 5.17, 13.3], [2.44, 1.72, 13.3], [0.0, 3.45, 15.02], [0.0, 0.0, 15.02], [2.44, 3.45, 15.02], [2.44, 1.72, 16.74], [2.44, 5.17, 16.74], [0.0, 0.0, 18.47], [0.0, 3.45, 18.47], [2.44, 0.0, 18.47], [2.44, 5.17, 20.19], [2.44, 1.72, 20.19], [0.0, 3.45, 21.92], [0.0, 0.0, 21.92], [2.44, 3.45, 21.92], [2.44, 1.72, 23.64], [2.44, 5.17, 23.64], [4.88, 0.02, 25.35], [0.01, 3.41, 25.33], [2.44, 6.89, 25.39], [2.47, 5.04, 26.92], [2.43, 1.59, 27.29], [0.0, 3.33, 28.81], [4.8, 6.89, 29.05], [2.49, 3.51, 28.6], [2.28, 4.99, 30.19], [4.6, 3.25, 50.48], [0.94, 1.53, 50.74], [3.4, 1.53, 50.75], [2.16, 1.53, 49.02], [3.39, 3.25, 48.86], [0.92, 6.7, 48.85], [4.61, 6.7, 46.96], [1.0, 1.53, 47.03], [3.39, 1.53, 47.02], [2.17, 1.53, 45.19], [3.42, 6.7, 45.19], [0.93, 3.25, 45.18], [4.61, 6.7, 43.35], [0.98, 1.53, 43.35], [3.37, 1.53, 43.35], [2.17, 1.53, 41.51], [3.42, 6.7, 41.51], [0.93, 6.7, 41.51], [4.61, 6.7, 39.68], [0.98, 1.53, 39.68], [3.37, 1.53, 39.68], [2.17, 1.53, 37.84], [3.42, 6.7, 37.84], [0.93, 6.7, 37.84], [4.57, 6.72, 36.03], [1.05, 1.46, 35.76], [3.5, 1.54, 36.22], [1.99, 1.46, 33.87], [3.34, 6.84, 34.27], [0.88, 6.37, 33.69], [4.41, 6.8, 32.12], [0.74, 1.53, 32.33], [3.18, 1.48, 32.13], [4.6, 6.7, 50.48], [0.94, 4.98, 50.74], [3.4, 4.98, 50.75], [2.16, 4.98, 49.02], [3.39, 6.7, 48.86], [0.92, 3.25, 48.85], [4.61, 3.25, 46.96], [1.0, 4.98, 47.03], [3.39, 4.98, 47.02], [2.17, 4.98, 45.19], [3.42, 3.25, 45.19], [0.93, 6.7, 45.18], [4.61, 3.25, 43.35], [0.98, 4.98, 43.35], [3.37, 4.98, 43.35], [2.17, 4.98, 41.51], [3.42, 3.25, 41.51], [0.93, 3.25, 41.51], [4.61, 3.25, 39.68], [0.98, 4.98, 39.68], [3.37, 4.98, 39.68], [2.17, 4.98, 37.84], [3.42, 3.25, 37.84], [0.93, 3.25, 37.84], [4.62, 3.21, 35.97], [1.05, 5.02, 36.03], [3.46, 4.95, 35.97], [2.26, 4.98, 34.25], [3.26, 3.08, 34.26], [0.81, 3.47, 33.99], [4.41, 3.16, 32.39], [0.37, 4.13, 30.99], [3.21, 5.02, 32.41]], "largest_force_eV_per_A": 0.041}, "notes_on_the_results": {"warnings": ["Ca₃BiN's bare levels, and so the dipole, are those of its partly filled plane, and may be far from a real surface's. So may the line-up, where the crystals hardly bond.", "In the slab of HfO₂, the elements' potentials have shifted from the bulk's by amounts that differ by 0.36 eV, and their mean places its edges.", "In r²SCAN's narrower gaps the two crystals' bands overlap, so charge that passes between them may make the offsets too small.", "The joined cell has rearranged, moving an atom of O in HfO₂ by 1.7 Å, and another search could end elsewhere.", "The crystals have begun to react or mix, and the values include that. These atoms have lost at least half of their shortest bonds to their own crystal, and are bonded to the other: 1 O of HfO₂ (from Hf to Ca).", "The comparison with measurements had no search of the whole zone, and took every spin–orbit shift from r²SCAN, so it doesn't test how the edges of Ca₃BiN are found here."]}, "run_times": ["structure search with the learned potential PET-MAD and D3 (101 atoms): 171 s on 16 vCPUs (Intel Xeon).", "r²SCAN+rVV10 potentials and edges of a bulk crystal in our DFT code, 2 runs (3 to 5 atoms): 5 to 7 s each on 16 vCPUs (AMD EPYC, Intel Xeon).", "HSE06 band edges of a bulk crystal in our DFT code, 2 runs (3 to 5 atoms): 7 to 8 s each on 16 vCPUs (AMD EPYC, Intel Xeon).", "r²SCAN+rVV10 relaxation of a slab in our DFT code, 3 runs (35 to 101 atoms): 35 to 400 s each on 16 vCPUs (AMD EPYC).", "r²SCAN+rVV10 single point of a slab in our DFT code, 3 runs (35 to 101 atoms): 27 to 131 s each on 16 vCPUs (AMD EPYC, Intel Xeon).", "HSE06 band edges of Ca₃BiN, at listed points and over the zone, in our DFT code (5 atoms): 8 s on 16 vCPUs (AMD EPYC).", "HSE06 band edges of Ca₃BiN over the zone, without and with spin–orbit coupling, each started from r²SCAN, in our DFT code (5 atoms): 58 s on 16 vCPUs (Intel Xeon).", "HSE06 band edges of HfO₂, at listed points and over the zone, in our DFT code (3 atoms): 7 s on 16 vCPUs (Intel Xeon)."]}